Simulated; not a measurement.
{"material": "C2/m TaSb₂(20-1) on R-3c Ga₂O₃(01-12)", "family": "metals on semiconductors and insulators", "design": {"substrate": "Ga2O3 R-3c", "film": "TaSb2", "fit": 1}, "method": "One abrupt interface between two stoichiometric slabs in vacuum, at 0 K, with the film strained to the substrate. Indices are on the axes of each space group's standard setting. Each crystal was relaxed beforehand in r²SCAN+rVV10 in VASP. The learned potential PET-MAD ranked its faces and endings, and with D3 chose the arrangement, and but for magnetic metals and some other magnets set the film's thinning and inner displacements and each slab's far face, which DFT holds as they are. r²SCAN+rVV10 in our DFT code (PAW, 480 eV, dipole correction) relaxed up to 6 Å on each side of the interface, and the same atoms of each slab alone, for up to three pairs of endings. The values are those of the pair with the highest work of separation less the cost of its two cuts, which is the potential's less what the bare slabs gain in DFT. Band edges are those of the unstrained bulk crystals in HSE06, plus any spin–orbit shift from r²SCAN in VASP, lined up by the atoms' potentials in each slab's middle, and followed to the interface along any field there.", "check_against_measurements": {"summary": "The barriers were compared with published measurements on 249 pairs, whatever face was measured and with a pair's two barriers related by its measured gap, and were 0.45 eV off for electrons and 0.53 for holes (root mean square), with the largest misses on wide gaps. Their differences between two substrates under one metal beat predicting none, though for electrons only narrowly without the gaps of over 5 eV, but those between two metals on one substrate didn't: they were 0.44 eV off against 0.38, though 70% of those measured at 0.2 eV or more had the right sign. The works were compared with those of 62 pairs, mostly from liquid drops on ceramics or glass and then raised by 28% (the median by which the solid metals' calculated surface energies exceed their liquids' measured surface tensions), and were 0.76 J/m² too high on average, most of all on nitrides, SiC and diamond, and their differences were worse than predicting none (1.04 against 0.54 J/m²). The dipole is unchecked. Where two metals' barriers were calculated to differ by 0.65 eV or more, the measured difference was typically a third of that, so a ranking of metals is the calculation's, and may not hold in real contacts. The 25 electron barriers that were calculated at 0.6 eV or less, with 1.5 eV or more for holes, were 0.5 eV too low on average. About a fifth of the library was added after this comparison: most of its magnets, ordered alloys and semimetals, every crystal of over 24 atoms, and those with Pr, Nd or a noble gas. Eleven electron barriers with those metals, seven of them Cr's, were then 0.77 eV off, or 0.43 without Cr on BN, which was 2.2 eV too low. Three more were stopped unfinished.", "properties": {"electron barrier": {"bar": "missed, with an error in a change of substrate of 0.63 eV, against a bar of 0.40 and 1.31 for predicting no change", "least_change_taken_as_resolved": "0.65 eV"}, "hole barrier": {"bar": "missed, with an error in a change of substrate of 0.80 eV, against a bar of 0.40 and 1.71 for predicting no change", "least_change_taken_as_resolved": "0.8 eV"}}, "failed": {"a barrier's change between two metals on one substrate": "an error of 0.44 eV, against a bar of 0.40 and 0.38 for predicting no change", "work of separation": "an error in a change of 1.04 J/m², against a bar of 0.45 and 0.54 for predicting no change"}}, "known_limit": "Against measurements of liquid metals on crystals with a gap, this method's works of separation did worse than predicting no change. They are those of ideal, clean faces, and can be many times the measured ones, above all on diamond, SiC and nitrides. Our DFT code often warns that a k-mesh, which is shifted off Γ, lacks the crystal's symmetry. For 107 bulk crystals with that warning, the HSE06 gaps were within 0.1 eV of VASP's. Its effect on the slabs is untested.", "warnings": ["Nothing tests how far the two crystals would react in time, or whether this interface could be grown. Other faces, endings or oxygen contents can give very different values."], "caution": "Some of these results are doubtful; see the notes after them.", "substrate": {"formula": "Ga2O3", "space_group": "R-3c", "lattice_lengths_A": [4.985, 4.985, 13.421], "face": "(01-12)", "cells_in_the_ending": 1, "outer_planes_before_relaxing": "O₂, Ga₂ at 0.3 Å, O₂ at 1.1 Å, Ga₂ at 1.9 Å", "on_the_relaxed_bare_face": "each element's outermost atom lies at a depth of 0.0 Å for O and 0.4 Å for Ga", "hse06_gap_eV": 4.63, "r2scan_rvv10_gap_without_spin_orbit_coupling_eV": 3.53, "spin_orbit_coupling_included": true, "bare_ionisation_energy_eV": 8.15, "bare_electron_affinity_eV": 3.51}, "film": {"formula": "TaSb2", "space_group": "C2/m", "lattice_lengths_A": [10.245, 3.672, 8.328], "face": "(20-1)", "cells_in_the_ending": 1, "outer_planes_before_relaxing": "Sb, Sb at 0.3 Å, Ta at 1.0 Å, Ta at 2.1 Å", "on_the_relaxed_bare_face": "each element's outermost atom lies at a depth of 0.0 Å for Sb and 1.0 Å for Ta", "note": "The lattice lengths are the unstrained crystal's, and the bare levels the strained film's.", "bare_work_function_eV": 4.93}, "fit": "3 cells of TaSb₂(20-1) on 3 of Ga₂O₃(01-12), with [1-12] along [20-2-1], in 79.6 Å² and 204 atoms; the film is strained by +2.6% and −2.7% in the plane and +0.3% along its normal", "values": {"electron_barrier_eV": 1.15, "hole_barrier_eV": 3.48, "work_of_separation_J_per_m2": 0.89, "shortest_distance_across_A": 2.06, "interface_dipole_eV": 0.26}, "standard_errors": {}, "definitions": {"electron_barrier_eV": "The substrate's conduction edge less the Fermi level.", "hole_barrier_eV": "The Fermi level less the substrate's valence edge.", "work_of_separation_J_per_m2": "The energy to part the interface into two relaxed slabs, with the film still strained.", "shortest_distance_across_A": "The shortest distance between an atom of the substrate and one of the film.", "interface_dipole_eV": "How far joining raises the film's levels against the substrate's, from where a common vacuum level puts them."}, "search": ["the learned potential PET-MAD, with D3's dispersion, relaxed 32 placings, and has a work of separation of 0.97 J/m² for this one", "Ga₂O₃ ends, before relaxing and in one cell of its face, in O₂, Ga₂ at 0.3 Å, O₂ at 1.1 Å, Ga₂ at 1.9 Å", "TaSb₂ ends, before relaxing and in one cell of its face, in Sb, Sb at 0.3 Å, Ta at 1.0 Å, Ta at 2.1 Å"], "other_endings": [], "bonding": "shortest distance across 2.06 Å (Ta–O, the film's atom first); contacts within 1.17 times their covalent radii and 0.7 Å of both atoms' shortest: Ta–O 1.3 per nm² at 2.06 Å, Sb–O 1.3 per nm² at 2.11 Å, Sb–Ga 6.3 per nm² at 2.67–2.83 Å", "structure": {"cell_A": [[4.985, 5.32, 0.0], [-9.971, 5.32, 0.0], [0.0, 0.0, 46.08]], "symbols": "O O Ga Ga O O Ga Ga O O O O Ga Ga O O Ga Ga O O O O Ga Ga O O Ga Ga O O O O Ga Ga O O Ga Ga O O O O Ga Ga O O Ga Ga O O O O Ga Ga O O Ga Ga O O O O Ga Ga O O Ga Ga O O O O Ga Ga O O Ga Ga O O O O Ga Ga O O Ga Ga O O O O Ga Ga O O Ga Ga O O O O Ga Ga O O Ga Ga O O O O Ga Ga O O Ga Ga O O O O Ga Ga O O Ga Ga O O O O Ga Ga O O Ga Ga O O O O Ga Ga O O Ga Ga O O Sb Sb Ta Ta Sb Sb Sb Sb Ta Ta Sb Sb Sb Sb Ta Ta Sb Sb Sb Sb Ta Ta Sb Sb Sb Sb Ta Ta Sb Sb Sb Sb Ta Ta Sb Sb Sb Sb Ta Ta Sb Sb Sb Sb Ta Ta Sb Sb Sb Sb Ta Ta Sb Sb", "substrate_atoms": 150, "positions_from_the_learned_potential_A": [[-4.25, 8.84, 7.0], [-3.22, 6.18, 7.0], [-2.67, 7.96, 7.43], [-4.81, 5.3, 7.43], [-0.96, 6.75, 7.99], [-6.52, 4.09, 7.99], [-5.03, 2.93, 8.8], [-2.45, 5.59, 8.8], [-3.27, 7.51, 9.24], [-4.2, 10.17, 9.24], [-1.72, 5.75, 10.59], [-5.75, 3.09, 10.59], [-4.98, 4.99, 10.96], [-2.49, 7.65, 10.96], [-3.47, 9.11, 11.72], [-4.01, 6.45, 11.72], [-7.48, 5.26, 12.48], [-0.0, 7.92, 12.48], [-5.74, 4.5, 12.82], [-1.74, 7.16, 12.82], [-4.23, 8.08, 14.25], [-3.25, 5.42, 14.25], [-2.49, 7.32, 14.58], [-4.99, 4.66, 14.58], [-0.98, 6.13, 15.35], [-6.5, 3.47, 15.35], [-0.0, 7.6, 16.11], [-7.48, 4.94, 16.11], [-3.25, 6.84, 16.45], [-4.23, 9.5, 16.45], [-6.72, 5.1, 17.88], [-0.76, 7.76, 17.88], [-4.99, 4.33, 18.22], [-2.49, 6.99, 18.22], [-3.48, 8.45, 18.97], [-4.0, 5.78, 19.0], [-7.49, 4.61, 19.71], [-0.0, 7.27, 19.75], [-5.76, 3.82, 20.1], [-1.73, 6.51, 20.12], [-4.21, 7.4, 21.46], [-8.23, 4.74, 21.47], [-2.46, 6.71, 21.87], [-5.04, 4.06, 21.82], [-0.94, 5.5, 22.61], [-1.43, 8.16, 22.74], [0.07, 6.96, 23.35], [-7.57, 4.37, 23.39], [-3.19, 6.15, 23.58], [-4.26, 8.83, 23.63], [0.73, 3.52, 7.0], [-8.21, 6.18, 7.0], [2.32, 2.64, 7.43], [-9.79, 5.3, 7.43], [-5.94, 6.75, 7.99], [3.45, 4.09, 7.99], [-5.03, 8.25, 8.8], [-7.43, 5.59, 8.8], [1.71, 2.19, 9.24], [0.78, 4.85, 9.24], [-6.71, 5.75, 10.59], [-5.75, 8.41, 10.59], [-4.98, 10.3, 10.96], [-7.48, 7.65, 10.96], [1.51, 3.79, 11.72], [0.98, 1.13, 11.72], [2.49, 5.26, 12.48], [-4.99, 7.92, 12.48], [-5.74, 9.82, 12.82], [-6.72, 7.16, 12.82], [0.76, 2.76, 14.25], [-8.23, 5.42, 14.25], [-7.48, 7.32, 14.58], [-4.99, 9.98, 14.58], [-5.97, 6.13, 15.35], [-6.5, 8.79, 15.35], [-4.99, 7.6, 16.11], [2.49, 4.94, 16.11], [-8.23, 6.84, 16.45], [0.76, 4.18, 16.45], [3.25, 5.1, 17.88], [-5.74, 7.76, 17.88], [-4.99, 9.65, 18.22], [-7.48, 6.99, 18.22], [1.52, 3.15, 18.98], [-8.99, 5.8, 18.96], [2.5, 4.61, 19.73], [-4.99, 7.27, 19.73], [-5.75, 9.19, 20.12], [-6.72, 6.5, 20.1], [0.69, 2.08, 21.44], [1.74, 4.83, 21.53], [-7.56, 6.66, 21.84], [-4.99, 9.35, 21.88], [-5.95, 5.44, 22.72], [-6.49, 8.08, 22.6], [-4.89, 6.97, 23.29], [2.43, 4.16, 23.31], [-8.28, 6.18, 23.6], [0.7, 3.53, 23.55], [-4.25, 3.52, 7.0], [1.76, 6.18, 7.0], [-2.67, 2.64, 7.43], [0.18, 5.3, 7.43], [-0.96, 1.43, 7.99], [-1.53, 4.09, 7.99], [-0.04, 2.93, 8.8], [2.54, 5.59, 8.8], [-3.27, 2.19, 9.24], [-4.2, 4.85, 9.24], [3.26, 5.75, 10.59], [-0.77, 3.09, 10.59], [0.0, 4.99, 10.96], [-2.49, 2.33, 10.96], [-3.47, 3.79, 11.72], [0.98, 6.45, 11.72], [-2.49, 5.26, 12.48], [-0.0, 2.6, 12.48], [-0.76, 4.5, 12.82], [-1.74, 1.84, 12.82], [-4.23, 2.76, 14.25], [1.74, 5.42, 14.25], [-2.49, 2.0, 14.58], [-0.0, 4.66, 14.58], [-0.98, 0.81, 15.35], [-1.51, 3.47, 15.35], [-0.0, 2.28, 16.11], [-2.49, 4.94, 16.11], [1.74, 6.84, 16.45], [-4.23, 4.18, 16.45], [-1.74, 5.1, 17.88], [-0.76, 2.44, 17.88], [-0.0, 4.33, 18.22], [-2.49, 1.67, 18.22], [-3.48, 3.12, 19.02], [0.98, 5.8, 19.01], [-2.51, 4.61, 19.75], [0.02, 1.96, 19.69], [-0.78, 3.86, 20.1], [-1.7, 1.18, 20.05], [0.81, 7.4, 21.61], [-3.27, 4.66, 21.52], [-2.4, 1.37, 21.75], [-0.0, 4.0, 21.82], [3.83, 5.47, 22.78], [-1.59, 2.77, 22.72], [0.01, 1.7, 23.48], [-2.52, 4.35, 23.36], [1.28, 6.02, 24.52], [-4.13, 3.4, 24.0], [-1.18, 4.98, 39.08], [1.91, 6.76, 38.85], [-3.75, 4.17, 38.0], [0.86, 4.8, 36.89], [0.15, 7.48, 36.37], [-1.75, 3.92, 35.95], [-2.55, 6.41, 33.99], [-4.45, 2.86, 33.68], [-1.84, 3.76, 33.04], [-0.51, 6.22, 31.88], [-2.88, 1.8, 31.24], [-3.13, 5.35, 30.93], [-0.59, 6.05, 28.91], [-2.49, 2.46, 28.49], [-3.25, 5.16, 28.01], [1.39, 5.94, 26.47], [-4.38, 3.32, 26.1], [-1.32, 4.92, 25.87], [-4.51, 6.75, 39.08], [-1.41, 8.54, 38.85], [-7.08, 5.94, 38.0], [-2.46, 6.57, 36.89], [-3.17, 9.25, 36.37], [-5.07, 5.69, 35.95], [-5.87, 8.18, 33.99], [-7.78, 4.64, 33.68], [-5.16, 5.54, 33.04], [-3.84, 7.99, 31.88], [-6.2, 3.57, 31.24], [-6.45, 7.12, 30.93], [-3.92, 7.83, 29.01], [-5.86, 4.29, 28.61], [-6.54, 6.95, 28.05], [-1.93, 7.58, 26.95], [-7.52, 4.95, 26.13], [-4.53, 6.77, 25.99], [2.14, 3.2, 39.08], [-4.73, 10.31, 38.85], [-0.43, 2.4, 38.0], [-5.79, 8.35, 36.89], [3.48, 5.71, 36.37], [1.58, 2.15, 35.95], [0.78, 4.64, 33.99], [-1.13, 1.09, 33.68], [1.49, 1.99, 33.04], [2.81, 4.45, 31.88], [-9.53, 5.34, 31.24], [0.2, 3.57, 30.93], [2.73, 4.33, 28.92], [-9.16, 6.11, 28.6], [0.15, 3.46, 27.94], [-5.12, 9.38, 26.96], [-0.82, 1.41, 26.02], [2.3, 3.21, 25.96]], "relaxed_positions_A": [[-4.25, 8.84, 7.0], [-3.22, 6.18, 7.0], [-2.67, 7.96, 7.43], [-4.81, 5.3, 7.43], [-0.96, 6.75, 7.99], [-6.52, 4.09, 7.99], [-5.03, 2.93, 8.8], [-2.45, 5.59, 8.8], [-3.27, 7.51, 9.24], [-4.2, 10.17, 9.24], [-1.72, 5.75, 10.59], [-5.75, 3.09, 10.59], [-4.98, 4.99, 10.96], [-2.49, 7.65, 10.96], [-3.47, 9.11, 11.72], [-4.01, 6.45, 11.72], [-7.48, 5.26, 12.48], [0.0, 7.92, 12.48], [-5.74, 4.5, 12.82], [-1.74, 7.16, 12.82], [-4.23, 8.08, 14.25], [-3.25, 5.42, 14.25], [-2.49, 7.32, 14.58], [-4.99, 4.66, 14.58], [-0.98, 6.13, 15.35], [-6.5, 3.47, 15.35], [0.0, 7.6, 16.11], [-7.48, 4.94, 16.11], [-3.25, 6.84, 16.45], [-4.23, 9.5, 16.45], [-6.72, 5.1, 17.88], [-0.76, 7.76, 17.88], [-4.99, 4.33, 18.22], [-2.49, 6.99, 18.22], [-3.48, 8.46, 18.96], [-4.0, 5.79, 18.98], [-7.49, 4.61, 19.72], [0.0, 7.27, 19.76], [-5.75, 3.82, 20.1], [-1.73, 6.52, 20.11], [-4.21, 7.41, 21.46], [-8.24, 4.75, 21.45], [-2.46, 6.71, 21.88], [-5.03, 4.05, 21.84], [-0.93, 5.51, 22.59], [-1.41, 8.17, 22.73], [0.12, 6.93, 23.34], [-7.57, 4.38, 23.36], [-3.19, 6.16, 23.57], [-4.26, 8.85, 23.62], [0.73, 3.52, 7.0], [-8.21, 6.18, 7.0], [2.32, 2.64, 7.43], [-9.79, 5.3, 7.43], [-5.94, 6.75, 7.99], [3.45, 4.09, 7.99], [-5.03, 8.25, 8.8], [-7.43, 5.59, 8.8], [1.71, 2.19, 9.24], [0.78, 4.85, 9.24], [-6.71, 5.75, 10.59], [-5.75, 8.41, 10.59], [-4.98, 10.3, 10.96], [-7.48, 7.65, 10.96], [1.51, 3.79, 11.72], [0.98, 1.13, 11.72], [2.49, 5.26, 12.48], [-4.99, 7.92, 12.48], [-5.74, 9.82, 12.82], [-6.72, 7.16, 12.82], [0.76, 2.76, 14.25], [-8.23, 5.42, 14.25], [-7.48, 7.32, 14.58], [-4.99, 9.98, 14.58], [-5.97, 6.13, 15.35], [-6.5, 8.79, 15.35], [-4.99, 7.6, 16.11], [2.49, 4.94, 16.11], [-8.23, 6.84, 16.45], [0.76, 4.18, 16.45], [3.25, 5.1, 17.88], [-5.74, 7.76, 17.88], [-4.99, 9.65, 18.22], [-7.48, 6.99, 18.22], [1.52, 3.16, 18.96], [-8.98, 5.8, 18.94], [2.49, 4.61, 19.74], [-4.99, 7.27, 19.75], [-5.75, 9.2, 20.1], [-6.72, 6.51, 20.09], [0.7, 2.1, 21.41], [1.74, 4.85, 21.52], [-7.54, 6.69, 21.84], [-5.01, 9.36, 21.89], [-5.95, 5.46, 22.69], [-6.5, 8.13, 22.61], [-4.9, 6.99, 23.32], [2.4, 4.23, 23.35], [-8.28, 6.19, 23.56], [0.7, 3.5, 23.54], [-4.25, 3.52, 7.0], [1.76, 6.18, 7.0], [-2.67, 2.64, 7.43], [0.18, 5.3, 7.43], [-0.96, 1.43, 7.99], [-1.53, 4.09, 7.99], [-0.04, 2.93, 8.8], [2.54, 5.59, 8.8], [-3.27, 2.19, 9.24], [-4.2, 4.85, 9.24], [3.26, 5.75, 10.59], [-0.77, 3.09, 10.59], [0.0, 4.99, 10.96], [-2.49, 2.33, 10.96], [-3.47, 3.79, 11.72], [0.98, 6.45, 11.72], [-2.49, 5.26, 12.48], [0.0, 2.6, 12.48], [-0.76, 4.5, 12.82], [-1.74, 1.84, 12.82], [-4.23, 2.76, 14.25], [1.74, 5.42, 14.25], [-2.49, 2.0, 14.58], [0.0, 4.66, 14.58], [-0.98, 0.81, 15.35], [-1.51, 3.47, 15.35], [0.0, 2.28, 16.11], [-2.49, 4.94, 16.11], [1.74, 6.84, 16.45], [-4.23, 4.18, 16.45], [-1.74, 5.1, 17.88], [-0.76, 2.44, 17.88], [0.0, 4.33, 18.22], [-2.49, 1.67, 18.22], [-3.48, 3.12, 19.0], [0.98, 5.8, 18.99], [-2.51, 4.61, 19.76], [0.02, 1.95, 19.69], [-0.78, 3.86, 20.07], [-1.71, 1.19, 20.03], [0.82, 7.41, 21.59], [-3.27, 4.67, 21.51], [-2.39, 1.39, 21.74], [-0.01, 3.98, 21.83], [3.85, 5.5, 22.74], [-1.58, 2.8, 22.67], [0.01, 1.69, 23.49], [-2.49, 4.37, 23.41], [1.36, 5.93, 24.45], [-4.12, 3.37, 24.0], [-1.19, 5.0, 39.1], [1.91, 6.79, 38.88], [-3.76, 4.2, 38.03], [0.85, 4.83, 36.92], [0.15, 7.5, 36.39], [-1.75, 3.95, 35.98], [-2.55, 6.44, 34.02], [-4.46, 2.89, 33.71], [-1.84, 3.79, 33.07], [-0.52, 6.25, 31.9], [-2.88, 1.82, 31.27], [-3.13, 5.37, 30.96], [-0.59, 6.06, 28.89], [-2.5, 2.45, 28.52], [-3.24, 5.17, 28.0], [1.42, 5.89, 26.51], [-4.31, 3.28, 26.1], [-1.32, 4.91, 25.88], [-4.51, 6.77, 39.1], [-1.42, 8.56, 38.88], [-7.08, 5.97, 38.03], [-2.47, 6.6, 36.92], [-3.17, 9.28, 36.39], [-5.08, 5.72, 35.98], [-5.88, 8.21, 34.02], [-7.78, 4.66, 33.71], [-5.17, 5.56, 33.07], [-3.84, 8.02, 31.9], [-6.21, 3.6, 31.27], [-6.46, 7.15, 30.96], [-3.94, 7.85, 29.0], [-5.9, 4.28, 28.59], [-6.55, 6.97, 28.07], [-1.97, 7.6, 26.89], [-7.57, 4.93, 26.12], [-4.6, 6.75, 26.02], [2.13, 3.23, 39.1], [-4.74, 10.33, 38.88], [-0.44, 2.42, 38.03], [-5.79, 8.37, 36.92], [3.47, 5.73, 36.39], [1.57, 2.17, 35.98], [0.77, 4.66, 34.02], [-1.14, 1.12, 33.71], [1.48, 2.02, 33.07], [2.8, 4.47, 31.9], [-9.53, 5.37, 31.27], [0.19, 3.6, 30.96], [2.7, 4.34, 28.92], [-9.18, 6.09, 28.59], [0.11, 3.45, 27.93], [-5.2, 9.4, 26.91], [-0.87, 1.46, 26.0], [2.25, 3.17, 25.98]], "largest_force_eV_per_A": 0.074}, "notes_on_the_results": {"warnings": ["TaSb₂ has few states at its Fermi level, which its faces, strain or doping can therefore move, and it's calculated without spin–orbit coupling."]}, "run_times": ["structure search with the learned potential PET-MAD and D3 (204 atoms): 592 s on 16 vCPUs (AMD EPYC).", "r²SCAN+rVV10 potentials and edges of a bulk crystal in our DFT code (10 atoms): 5 s on 16 vCPUs (AMD EPYC).", "HSE06 band edges of a bulk crystal in our DFT code (10 atoms): 7 s on 16 vCPUs (AMD EPYC).", "r²SCAN+rVV10 relaxation of a slab in our DFT code, 3 runs (54 to 204 atoms): 53 to 841 s each on 16 vCPUs (AMD EPYC, Intel Xeon).", "r²SCAN+rVV10 single point of a slab in our DFT code, 2 runs (150 to 204 atoms): 161 to 546 s each on 60 vCPUs (AMD EPYC).", "r²SCAN+rVV10 single point of a slab in our DFT code (54 atoms): 88 s on 16 vCPUs (AMD EPYC)."]}